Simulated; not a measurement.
{"formula": "Ba3As2O", "space_group": "Pbam", "property": "phonon spectrum", "method": {"name": "harmonic phonons by finite displacements in r²SCAN+rVV10", "program": "The DFT code for the forces and phonopy 4.13 for the interpolation, with our own scripts for the force constants and sums", "known_error": "In our tests of r²SCAN on insulators without moments, the highest optical frequency at Γ, without any longitudinal shift, was typically 1.3% from the measured one (91 crystals) and the entropy at 298 K 1.2% (62), with nine in ten within about 6 and 4%, but one soft polar mode was 30% too low."}, "notes": ["The force constants are from frozen waves at 8 distinct wavevectors, on a superlattice that is at least 10 Å across.", "The LO–TO splitting is from Born charges and ε∞ found by perturbation theory with r²SCAN.", "The optical frequencies at Γ are without the shift of the longitudinal modes.", "The sums over the modes are given whether or not the crystal survives to each temperature, and leave out anharmonicity and thermal expansion.", "An instability between the calculated wavevectors could be missed, as could a weak one to a uniform strain.", "The Debye temperature is that of a Debye spectrum with the same mean frequency, and can lie far from the usual one, which rests on the sound waves.", "The dispersion's lines are in the reciprocal axes of the conventional cell, and run from Γ up to the wave that doubles the primitive cell. A point with * is interpolated, which is least sure for the lowest branches, and can make a real mode imaginary. At ζ = 0 the longitudinal modes have their shift for that direction.", "Wavevectors q are in the reciprocal axes of the conventional cell."], "caution": "The crystal's structure or ground state is in some doubt; see the notes after the results.", "values": {"has_imaginary_modes": false, "highest_frequency_cm-1": 419, "optical_frequencies_at_gamma_cm-1": [24, 38, 40, 45, 51, 52, 55, 56, 59, 59, 60, 63, 70, 71, 71, 72, 73, 77, 78, 79, 85, 85, 86, 88, 88, 89, 90, 91, 93, 98, 98, 101, 102, 104, 104, 104, 104, 106, 107, 108, 108, 110, 110, 113, 114, 114, 122, 123, 125, 127, 130, 135, 142, 197, 205, 211, 227, 239, 242, 243, 248, 258, 261, 279, 291, 291, 292, 292, 298], "highest_longitudinal_frequency_at_gamma_cm-1": 346, "frequencies_at_zone_boundary_cm-1": {"q = (0, 1/2, 0)": [21, 21, 31, 31, 39, 39, 42, 42, 50, 50, 59, 59, 60, 60, 63, 63, 70, 70, 73, 73, 77, 77, 81, 81, 87, 87, 88, 88, 92, 92, 92, 92, 100, 100, 101, 101, 103, 103, 104, 104, 106, 106, 108, 108, 112, 112, 113, 113, 116, 116, 121, 121, 136, 136, 142, 142, 209, 209, 235, 235, 243, 243, 244, 244, 262, 262, 287, 287, 291, 291, 292, 292], "q = (1/2, 0, 0)": [24, 24, 32, 32, 37, 37, 44, 44, 49, 49, 56, 56, 62, 62, 66, 66, 68, 68, 71, 71, 76, 76, 82, 82, 88, 88, 90, 90, 91, 91, 91, 91, 93, 93, 102, 102, 102, 102, 107, 107, 107, 107, 107, 107, 112, 112, 115, 115, 117, 117, 125, 125, 135, 135, 142, 142, 201, 201, 237, 237, 241, 241, 248, 248, 271, 271, 283, 283, 291, 291, 292, 292], "q = (1/2, 1/2, 0)": [31, 31, 32, 32, 42, 42, 44, 44, 50, 50, 54, 54, 60, 60, 63, 63, 70, 70, 72, 72, 79, 79, 81, 81, 83, 83, 88, 88, 90, 90, 90, 90, 98, 98, 101, 101, 102, 102, 104, 104, 110, 110, 110, 110, 111, 111, 111, 111, 115, 115, 123, 123, 138, 138, 139, 139, 219, 219, 234, 234, 241, 241, 247, 247, 265, 265, 276, 276, 291, 291, 291, 291], "q = (0, 0, 1/2)": [35, 46, 47, 47, 48, 48, 53, 53, 59, 62, 62, 62, 62, 64, 65, 72, 74, 77, 78, 78, 79, 81, 84, 86, 89, 90, 91, 93, 95, 95, 96, 97, 104, 105, 105, 105, 106, 107, 107, 108, 108, 108, 109, 112, 112, 117, 118, 118, 123, 125, 129, 131, 150, 152, 153, 157, 199, 204, 208, 211, 239, 239, 241, 244, 245, 249, 250, 255, 398, 402, 404, 419], "q = (1/2, 0, 1/2)": [39, 39, 44, 44, 55, 55, 55, 55, 59, 59, 61, 61, 67, 67, 69, 69, 75, 75, 79, 79, 82, 82, 83, 83, 87, 87, 91, 91, 95, 95, 95, 95, 101, 101, 103, 103, 106, 106, 107, 107, 107, 107, 111, 111, 112, 112, 118, 118, 126, 126, 130, 130, 152, 152, 155, 155, 203, 203, 229, 229, 234, 234, 239, 239, 244, 244, 248, 248, 400, 400, 410, 410], "q = (0, 1/2, 1/2)": [44, 44, 48, 48, 55, 55, 56, 56, 59, 59, 60, 60, 64, 64, 66, 66, 75, 75, 80, 80, 81, 81, 85, 85, 85, 85, 92, 92, 92, 92, 95, 95, 101, 101, 105, 105, 106, 106, 108, 108, 108, 108, 110, 110, 112, 112, 119, 119, 123, 123, 132, 132, 152, 152, 156, 156, 206, 206, 226, 226, 230, 230, 239, 239, 245, 245, 252, 252, 401, 401, 409, 409], "q = (1/2, 1/2, 1/2)": [51, 51, 51, 51, 55, 55, 56, 56, 59, 59, 61, 61, 61, 61, 62, 62, 77, 77, 79, 79, 83, 83, 84, 84, 86, 86, 89, 89, 90, 90, 96, 96, 101, 101, 101, 101, 104, 104, 105, 105, 106, 106, 110, 110, 117, 117, 120, 120, 123, 123, 130, 130, 154, 154, 154, 154, 221, 221, 224, 224, 235, 235, 239, 239, 239, 239, 244, 244, 405, 405, 405, 405]}, "dispersion_cm-1": {"(ζ, 0, 0)": {"ζ = 0": [0, 0, 0, 24, 38, 40, 45, 51, 52, 55, 56, 59, 59, 61, 63, 70, 71, 71, 72, 73, 77, 78, 79, 85, 85, 86, 88, 88, 89, 89, 91, 93, 98, 99, 101, 103, 104, 104, 104, 106, 107, 108, 108, 110, 110, 112, 113, 114, 116, 122, 125, 127, 130, 135, 137, 145, 197, 205, 227, 239, 242, 243, 249, 257, 261, 264, 279, 291, 291, 292, 292, 298], "ζ = 1/4*": [12, 17, 24, 28, 35, 40, 46, 46, 53, 53, 54, 58, 61, 64, 65, 66, 66, 72, 72, 74, 74, 74, 82, 83, 86, 88, 88, 89, 90, 90, 91, 92, 98, 98, 100, 102, 103, 103, 104, 105, 106, 107, 110, 111, 111, 113, 113, 114, 115, 121, 125, 127, 132, 136, 138, 144, 198, 204, 230, 239, 242, 243, 247, 255, 262, 270, 278, 291, 291, 292, 292, 294], "ζ = 1/2": [24, 24, 32, 32, 37, 37, 44, 44, 49, 49, 56, 56, 62, 62, 66, 66, 68, 68, 71, 71, 76, 76, 82, 82, 88, 88, 90, 90, 91, 91, 91, 91, 93, 93, 102, 102, 102, 102, 107, 107, 107, 107, 107, 107, 112, 112, 115, 115, 117, 117, 125, 125, 135, 135, 142, 142, 201, 201, 237, 237, 241, 241, 248, 248, 271, 271, 283, 283, 291, 291, 292, 292]}, "(0, ζ, 0)": {"ζ = 0": [0, 0, 0, 24, 38, 40, 45, 51, 52, 55, 56, 59, 59, 60, 63, 70, 71, 71, 72, 73, 77, 78, 79, 85, 85, 88, 88, 89, 89, 89, 91, 93, 98, 99, 102, 103, 104, 104, 104, 106, 106, 107, 108, 110, 110, 113, 114, 114, 115, 122, 123, 125, 127, 135, 140, 142, 197, 211, 227, 235, 239, 242, 243, 249, 258, 278, 279, 291, 291, 292, 292, 298], "ζ = 1/4*": [12, 16, 22, 25, 38, 43, 43, 44, 50, 57, 57, 57, 59, 62, 63, 64, 71, 71, 71, 76, 77, 78, 79, 83, 87, 87, 88, 88, 90, 92, 92, 92, 99, 100, 101, 103, 103, 104, 104, 104, 106, 109, 109, 109, 111, 111, 113, 113, 116, 119, 120, 124, 132, 136, 141, 142, 203, 211, 228, 239, 240, 242, 243, 251, 253, 275, 280, 291, 291, 291, 292, 295], "ζ = 1/2": [21, 21, 31, 31, 39, 39, 42, 42, 50, 50, 59, 59, 60, 60, 63, 63, 70, 70, 73, 73, 77, 77, 81, 81, 87, 87, 88, 88, 92, 92, 92, 92, 100, 100, 101, 101, 103, 103, 104, 104, 106, 106, 108, 108, 112, 112, 113, 113, 116, 116, 121, 121, 136, 136, 142, 142, 209, 209, 235, 235, 243, 243, 244, 244, 262, 262, 287, 287, 291, 291, 292, 292]}, "(0, 0, ζ)": {"ζ = 0": [0, 0, 0, 24, 38, 40, 45, 51, 52, 55, 56, 59, 59, 60, 63, 70, 71, 71, 72, 73, 77, 78, 79, 85, 85, 86, 88, 88, 89, 89, 93, 98, 99, 99, 101, 102, 104, 104, 104, 104, 106, 107, 108, 108, 110, 110, 113, 114, 122, 123, 125, 127, 130, 135, 138, 142, 197, 205, 211, 227, 239, 242, 243, 249, 258, 261, 279, 291, 291, 292, 298, 346], "ζ = 1/4*": [36, 36, 37, 39, 42, 45, 46, 47, 52, 54, 57, 60, 63, 64, 65, 71, 74, 74, 76, 78, 79, 82, 83, 86, 86, 86, 88, 90, 96, 96, 99, 100, 100, 101, 101, 101, 102, 104, 106, 106, 109, 112, 113, 114, 115, 117, 118, 120, 123, 127, 129, 130, 137, 139, 139, 142, 202, 206, 213, 215, 239, 241, 243, 246, 250, 257, 262, 272, 349, 353, 354, 383], "ζ = 1/2": [35, 46, 47, 47, 48, 48, 53, 53, 59, 62, 62, 62, 62, 64, 65, 72, 74, 77, 78, 78, 79, 81, 84, 86, 89, 90, 91, 93, 95, 95, 96, 97, 104, 105, 105, 105, 106, 107, 107, 108, 108, 108, 109, 112, 112, 117, 118, 118, 123, 125, 129, 131, 150, 152, 153, 157, 199, 204, 208, 211, 239, 239, 241, 244, 245, 249, 250, 255, 398, 402, 404, 419]}}, "density_of_states": {"bin_width_cm-1": 25, "percent_of_modes": [1, 9, 15, 21, 23, 7, 1, 0, 4, 9, 3, 1, 1, 1, 1, 1, 1]}, "mean_frequency_cm-1": 128, "mean_frequency_by_element_cm-1": {"Ba": 88, "As": 122, "O": 264}, "debye_temperature_of_the_mean_frequency_K": 246, "widest_gap_cm-1": 40, "branch_groups": [{"branches": 56, "range_cm-1": [0, 157], "kinetic_energy_percent": {"Ba": 63, "As": 35}}, {"branches": 16, "range_cm-1": [197, 419], "kinetic_energy_percent": {"O": 70, "As": 26}}], "zero_point_energy_meV_per_atom": 23.9, "vibrational_free_energy_meV_per_atom": {"50 K": 23, "100 K": 16, "200 K": -11, "298 K": -49, "600 K": -210, "1000 K": -483}, "vibrational_entropy_J_per_K_mol_atoms": {"50 K": 7.3, "100 K": 18.1, "200 K": 32.6, "298 K": 42.0, "600 K": 59.0, "1000 K": 71.7}, "isochoric_heat_capacity_J_per_K_mol_atoms": {"50 K": 11.9, "100 K": 18.7, "200 K": 22.8, "298 K": 23.9, "600 K": 24.7, "1000 K": 24.8}, "isochoric_specific_heat_at_298_K_J_per_g_K": 0.248, "mean_on_site_force_constant_N_per_m": {"Ba": 75, "As": 81, "O": 72}, "rms_displacement_along_one_axis_at_298_K_Å": {"Ba": 0.112, "As": 0.118, "O": 0.129}, "rms_displacement_along_one_axis_at_0_K_Å": {"Ba": 0.041, "As": 0.048, "O": 0.069}, "rms_displacement_by_axis_at_298_K_Å": {"Ba": {"a": 0.117, "b": 0.118, "c": 0.101}, "As": {"a": 0.117, "b": 0.119, "c": 0.117}, "O": {"a": 0.139, "b": 0.149, "c": 0.092}}}, "structure": {"cell": {"a": 11.675, "b": 11.767, "c": 5.001}, "sites": [["Ba", "4g", 0.0178, 0.1754, 0], ["Ba", "4g", 0.1798, 0.5063, 0], ["Ba", "4h", 0.2415, 0.7453, 0.5], ["As", "4h", 0.0131, 0.3953, 0.5], ["As", "4h", 0.1054, 0.9887, 0.5], ["O", "4g", 0.2359, 0.2099, 0]], "relaxed_in": "r²SCAN+rVV10", "starting_structure": "a guess, made by putting other elements into another crystal's structure, and relaxing or resizing it with learned potentials"}, "ground_state": {"method": "r²SCAN+rVV10", "program": "dft", "energy_above_hull_meV_per_atom": 0, "magnetic_order": "none"}, "notes_on_the_results": {"notes": ["The zone's boundary is listed only where a wave doubles the cell. The softest mode there has 69% of its kinetic energy on Ba and 29% on As, and moves the atoms mostly along a.", "The remaining notes are on the crystal's structure and ground state.", "At its size, the gap in r²SCAN+rVV10 is typically 20 to 40% too narrow, by our tests, and can be under half the real one."]}, "run_times": {"this_property": ["r²SCAN+rVV10 single point, 102 runs: from 28 s (24 atoms, 96 k-points) to 3.4 min (48 atoms, 48 k-points) on 16 vCPUs, summing to 2.4 h.", "r²SCAN DFPT permittivity and Born charges with their ground state (24 atoms, 72 k-points, further k-points of its own for the field's response): 2.2 min on 16 vCPUs (AMD EPYC).", "phonopy, phonon spectrum and thermal properties from given force constants (24 atoms): 5 s on 4 vCPUs (AMD EPYC).", "phonopy, phonon density of states from given force constants (24 atoms): 2 s on 4 vCPUs (AMD EPYC).", "phonopy, phonon dispersion from given force constants (24 atoms): 3 s on 4 vCPUs (AMD EPYC).", "Together these used 40 vCPU-hours."]}}